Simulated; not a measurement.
{"formula": "Ca2Bi2O7", "space_group": "Imma", "property": "a calculation that gave no result", "of": {"calculation": "a search for hops in a learned potential", "settings": {"ion": "O", "by": "interstitial"}}, "method": {"name": "a search for hops in a learned potential, for the crystal as relaxed in r²SCAN", "program": "UPET 0.3.1, and the DFT code"}, "structure": {"cell": {"a": 7.655, "b": 10.629, "c": 7.642}, "sites": [["Ca", "4a", 0, 0, 0], ["Ca", "4c", 0.25, 0.25, 0.25], ["Bi", "4b", 0, 0, 0.5], ["Bi", "4d", 0.25, 0.25, 0.75], ["O", "4e", 0, 0.25, 0.8531], ["O", "8h", 0, 0.0971, 0.2641], ["O", "16j", 0.2177, 0.1182, 0.5525]], "relaxed_in": "r²SCAN", "starting_structure": "a guess, made by putting other elements into another crystal's structure, and relaxing or resizing it with learned potentials"}, "ground_state": {"method": "r²SCAN", "program": "dft", "energy_above_hull_meV_per_atom": 0, "magnetic_order": "none"}, "notes_on_the_results": {"notes": ["No barrier is given for interstitial O, since the search in the learned potential failed to reach the saddle of a hop that may decide the barrier, and a second search, in PET-OMat, gave no sound path either. So DFT had no sound path to calculate. The search ran in the learned potential PET-MAD, in a supercell of 88 atoms that repeats every 10.8 Å, with the crystal's lattice held. The interstitial and its saddles were then relaxed again in a cell of 176 atoms (13.1 Å), whose energies are given. The potential has no notion of charge. In PET-MAD the perfect supercell is slightly unstable: relaxed from small random shifts, its atoms end up to 0.29 Å from their sites, and its energy falls by 1.5 meV per atom, or 0.13 eV in all. The hops are those of the distorted supercell, with one of each kind standing for the rest. The interstitial can rest in several forms. Form A is a pair of O atoms 1.41 Å apart that share one O2 site. Form B, which is as low, is at (0.44, 0.04, 0.23), with 1 Bi at 2.14 Å and 1 O at 1.43 Å. Form C, which is 0.74 eV higher, is at (0.50, 0.25, 0.48), with 1 O at 1.44 Å. Energies are counted from the interstitial's lowest form. The interstitial's lowest hops are one from form A to form B, in which 2 atoms move, but not in step, by 1.05 and 0.80 Å, with its saddle at 0.08 eV; one from form A to form A, of 1.19 Å along a, at 0.08 eV; one from form B to form B, in which 2 atoms move together, by 0.78 and 0.78 Å, at 0.86 eV; one from form B to form B, in which 2 atoms move together, by 3.91 and 0.78 Å, at 1.09 eV; one from form A to form A, in which 3 atoms move, but not in step, by 2.01, 0.78 and 0.78 Å, at 1.09 eV. Of 80 candidate hops, 24 were followed to a saddle. As the potential relaxes them, without DFT, the hops that it followed to a saddle cross the crystal along a at 1.65 eV, which is at best an upper limit. That figure doesn't count as a value. Halfway along, and roughly relaxed by the potential in the smaller cell, 2 hops whose saddles weren't reached lie at 0.47 eV and 0.64 eV. The search broke down there, so that is no result. Their bands had their highest images at 15.01 eV and 20.82 eV when given up, which is no result either. The search was then repeated with PET-OMat as the potential. As the potential relaxes them, without DFT, the hops that it followed to a saddle cross the crystal along b at 1.58 eV, which is at best an upper limit. That figure doesn't count as a value. As the potential relaxes it, a form of the interstitial has equivalent places 0.7 Å apart, which the search counts as one. No saddle was sought for the step between them, so if the path needs that step, the barrier may be higher. Halfway along, and roughly relaxed by the potential in the smaller cell, 4 hops whose saddles weren't reached lie at 0.88 eV (though its saddle is probably over 1.13), 0.95 eV (though its saddle is probably over 1.17), 1.09 eV and 1.20 eV. The search broke down there, so that is no result. One of their bands had its highest image at 33.55 eV when given up, which is no result either. Every barrier, place, length and energy here, but the perfect crystal's, comes from structures that the learned potential relaxed and DFT didn't. Fixed settings of the search for hops, unless a run says otherwise: BFGS relaxes the defect's forms to 0.015 eV/Å or for 150 steps, whichever comes first. Each hop is first relaxed halfway along, in up to 5 of the roomiest ways past the atoms in between. Only hops that may bear on a barrier, and a few more, get a band, by one of those ways. Another way gets one only if its middle lies below that band's top, so a lower way can be missed. A band starts with 5 to 9 images between its ends, and has springs of 1 eV/Å² and the improved tangent. FIRE moves it to 0.3 eV/Å or for 25 steps, and then, with its top image climbing and looser limits for the others, to 0.04 eV/Å or for 80 steps. A band that passes a resting place is split there. A top image that hasn't settled is then moved on its own, by BFGS. A hop is given up if its ends relax to other places, if over 0.12 eV/Å is left on its top image, or if an atom jumps over 2.2 Å between images. In a larger cell BFGS relaxes each form and saddle to 0.01 eV/Å or for 110 steps, with a saddle kept from moving along its unstable mode, or along its band if none is found. It counts as lost there if its fastest atom's distance to one of its 4 nearest neighbours changes by over 0.3 Å. Any band still running 120 minutes into the search is stopped, and so is any relaxation at 180 minutes. Fixed settings of the denser bands in PET-MAD: up to 12 hops that still have no saddle, and may decide the easiest path or the barrier that was asked for, get such bands from two starts, and keep the lower. Those have 7 to 35 images between their ends, whatever number the run has set, and springs of 5 eV/Å². FIRE moves them whole for up to 250 steps, and only then do their top images climb, by BFGS. They are given up 220 minutes into the search, and in this potential the search's other two limits on time are 180 minutes longer than usual. Within one search, any second potential only recalculates the energies, with no atom moved, and its figures aren't given here.", "The remaining notes are on the crystal's structure and ground state.", "At its size, the gap in r²SCAN is typically 20 to 40% too narrow, by our tests, and can be under half the real one."]}, "run_times": {"this_calculation": ["The learned potential PET-MAD, relaxations and nudged elastic bands for an interstitial's hops, then single points of the smaller cell in PET-OMat (89 atoms, at least 24 paths, minima and saddles relaxed again with 177 atoms): 5.1 h on 16 vCPUs (AMD EPYC).", "The learned potential PET-OMat, relaxations and nudged elastic bands for an interstitial's hops, then single points of the smaller cell in PET-MAD (89 atoms, at least 11 paths, minima and saddles relaxed again with 177 atoms): 4.9 h on 16 vCPUs (AMD EPYC).", "Together these used 160 vCPU-hours."]}}